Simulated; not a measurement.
{"title": "Diffusion of Ti through Ni₂Si, as an interstitial", "series": ["Guests in Ni₂Si, between the sites", "Ti in silicides, between the sites"], "method": "Plane-wave PAW DFT in our DFT code, in a neutral periodic cell of the ideal crystal, of fixed size, at 0 K, with no zero-point energy or spin–orbit coupling. The learned potential PET-OMat-S 1.0 proposed starting structures, and gives none of the values. r²SCAN relaxed them with quicker settings: a 2×2×2 k-mesh, a smearing of 0.2 eV, coarser grids, larger cores for a host's late metals, and plane waves that fade out around 390 eV. r²SCAN's energies are single points at those structures, on a 7×7×6 mesh (interpolated from a coarser one) with that cutoff at 510 eV and a search for lower electronic and magnetic states, and are extrapolated from a smearing of 0.1 eV to none. PBEsol, RPBE and optB86b-vdW gave single points on the coarse mesh, with spin only where r²SCAN has moments and with those structures stretched to each one's own lattice, and take r²SCAN's correction for the mesh.", "search": "The potential found 32 forms and tried 111 paths between them. r²SCAN then made 39 relaxations, screened the saddles that could matter by single points, and made 24 climbing-image elastic bands, from bent starts. No saddle's vibrations were calculated. The search lets the guest push out a host atom that stays near, but adds no other defect to the ideal crystal. This is diffusion through the perfect lattice, while in a real film grain boundaries are often much faster.", "definitions": "The migration barrier is the highest saddle of the lowest path found on which the guest can travel without end, over the defect's lowest form. The highest saddle over the guest's own element is the solution energy plus the barrier. The guest comes from hexagonal close-packed Ti. A relaxation volume is by how much the defect would swell the crystal at a fixed shape (which the bulk modulus also assumes), and directions are on the conventional cell's three axes.", "known_errors": "Interstitials' barriers in compounds haven't been checked against measurements. In tests, a final mesh 1.6 times as dense moved 9 barriers by 0.01 eV on average (0.4% of their size, and 0.03 eV at most), and 21 vacancies' formation energies by 0.03 eV on average (1.4% of their size, and 0.13 eV at most). Cells of twice the size moved 14 barriers by 0.09 eV on average (3.0% of their size, and 0.39 eV at most), and 12 vacancies' formation energies by 0.07 eV on average (2.3% of their size, and 0.29 eV at most). VASP in our DFT code's place moved 7 barriers by 0.01 eV on average (0.3% of their size, and 0.02 eV at most), and 4 vacancies' formation energies by 0.01 eV on average (0.3% of their size, and 0.02 eV at most). The search can miss a lower path or form. Of 53 routes that a test searched again, twice as hard and with other potentials, 4 ended with a saddle or a resting form over 0.1 eV lower, and 2 with one that much higher, by up to 23% of the barrier. ", "doubts": ["Some of these results are doubtful; see the notes after them."], "host": {"name": "Ni₂Si", "structure": "Co₂Si type", "space_group": "Pnma (62)", "r²SCAN lattice constants, Å": [4.93, 3.698, 7.01], "r²SCAN bulk modulus, GPa": 219, "supercell": "96 sites, at least 10.19 Å from their images", "formation energy, eV per atom": {"r²SCAN": -0.53, "PBEsol": -0.62, "RPBE": -0.51, "optB86b-vdW": -0.54}, "r²SCAN mean Bader charges, e": {"Ni": -0.28, "Si": 0.56}, "r²SCAN chemical potentials, in eV from the pure elements'": {"Ni-rich": {"Ni": 0.0, "Si": -1.58}, "Si-rich": {"Ni": -0.79, "Si": 0.0}}}, "values": {"migration barrier, eV": {"r²SCAN": 1.45, "PBEsol": 1.32, "RPBE": 1.35, "optB86b-vdW": 1.33}, "solution energy, eV": {"r²SCAN": 2.88, "PBEsol": 3.07, "RPBE": 2.49, "optB86b-vdW": 2.67}, "highest saddle over the guest's own element, eV": {"r²SCAN": 4.34, "PBEsol": 4.39, "RPBE": 3.83, "optB86b-vdW": 4.0}, "directions": "That barrier is for travel along [0 1 0] or any equivalent.", "migration barrier in all three dimensions, eV": {"r²SCAN": 1.97, "PBEsol": 1.81, "RPBE": 1.81, "optB86b-vdW": 1.79}, "agreement": "r²SCAN, PBEsol, RPBE and optB86b-vdW put the migration barrier from 1.32 to 1.45 eV, a spread of 9% of r²SCAN's value."}, "rates": {"about": "Each is log₁₀ of a rate in s⁻¹, as ν exp(−E/kT) with that functional's energy. ν is 4.9 THz, the frequency in a sine-shaped well of the limiting hop's r²SCAN height, length and mass. That leaves out the entropy and the number of equivalent hops, which can add two or more decades, and an error of 0.1 eV is 0.75 decades at 400 °C.", "one interstitial's passages over the highest saddle": {"100 °C": {"r²SCAN": -6.9, "PBEsol": -5.2, "RPBE": -5.5, "optB86b-vdW": -5.3}, "400 °C": {"r²SCAN": 1.8, "PBEsol": 2.8, "RPBE": 2.6, "optB86b-vdW": 2.7}, "800 °C": {"r²SCAN": 5.9, "PBEsol": 6.5, "RPBE": 6.4, "optB86b-vdW": 6.4}}}, "the lowest form, in r²SCAN": {"form": "The guest is on a site of Ni, 0.16 Å from its centre. Empty or shared site: Ni (3.3 Å from the guest). An atom of Ni (2.6 Å from the guest) lies off the sites, 2.07 Å from an atom of Si. An atom of Ni (3.9 Å from the guest) lies off the sites, 2.05 Å from an atom of Si.", "guest's nearest atoms' distances, Å": {"Si": [2.52, 2.56, 2.63, 2.64, 2.68], "Ni": [2.59, 2.6, 2.61, 2.62, 2.63, 2.69, 2.7, 2.72, 2.82, 3.1]}, "guest's Bader charge, e": 1.44, "guest's Bader volume, Å³": 9.0, "guest's moment, μB": 0.0, "relaxation volume, Å³": 24.8, "atoms around the guest (x y z from it, Å)": "Si 1.58 1.91 0.45; Si 1.55 -1.94 0.64; Ni 0.46 -0.79 2.42; Ni -2.50 -0.02 -0.71; Ni -1.57 -1.83 0.98; Ni -0.66 -0.06 -2.54; Si -1.28 1.84 -1.38; Ni -1.60 1.88 0.90; Si -1.26 -1.91 -1.32; Si -1.36 0.18 2.30; Ni 2.55 -0.05 -0.85; Ni 1.04 -1.85 -1.67; Ni 1.04 1.78 -1.77; Ni 2.32 0.12 1.60; Ni 0.45 1.74 2.52; Si 1.56 -0.04 -3.03"}, "the highest saddle, in r²SCAN": {"on a hop in which": "an atom of Ni moves 1.16 Å and the guest moves 1.15 Å", "guest's nearest atoms' distances, Å": {"Ni": [2.17, 2.22, 2.36, 2.68, 2.7, 2.77, 2.78], "Si": [2.34, 2.52, 2.61]}, "guest's Bader charge, e": 1.33, "guest's Bader volume, Å³": 8.6, "guest's moment, μB": 0.0, "relaxation volume, Å³": 26.2, "atoms around the guest (x y z from it, Å)": "Ni 2.02 -0.66 0.44; Ni -0.81 1.64 1.25; Si -2.03 -1.12 -0.35; Ni -0.01 1.57 -1.76; Si 1.23 -0.53 -2.14; Si 1.66 1.31 1.53; Ni 0.45 -0.57 2.58; Ni -0.61 -2.43 1.00; Ni -0.05 -2.37 -1.44; Ni -2.39 1.21 -0.74; Ni -1.34 -0.46 -2.44; Ni -2.01 -0.53 1.96; Ni 2.43 1.25 -0.93; Ni 1.02 3.08 0.22; Si 1.64 -2.47 1.56; Si -1.25 3.18 -0.30"}, "path": {"about": "Energies here are r²SCAN's with the quicker settings, over form A, which is the lowest with the final ones. These hops can be repeated without end, and each round advances the guest by 3.7 Å along [0 1 0] on average.", "forms": {"A": {"energy, eV": 0.0, "form": "The guest is on a site of Ni, 0.16 Å from its centre. Empty or shared site: Ni (3.3 Å from the guest). An atom of Ni (2.6 Å from the guest) lies off the sites, 2.07 Å from an atom of Si. An atom of Ni (3.9 Å from the guest) lies off the sites, 2.05 Å from an atom of Si."}, "B": {"energy, eV": 0.32, "form": "The guest is on a site of Ni, 0.35 Å from its centre. Empty or shared site: Ni (2.9 Å from the guest). An atom of Ni (2.1 Å from the guest) lies off the sites, 2.06 Å from an atom of Si. An atom of Ni (3.6 Å from the guest) lies off the sites, 2.09 Å from an atom of Si."}, "C": {"energy, eV": 1.35, "form": "The guest lies off the sites, 1.46 Å from the nearest. Empty or shared sites: Si (1.5 Å from the guest), Ni (1.5 Å from the guest). An atom of Ni (2.2 Å from the guest) lies off the sites, 2.15 Å from an atom of Si. An atom of Si (2.3 Å from the guest) lies off the sites, 2.11 Å from an atom of Ni."}, "D": {"energy, eV": 0.79, "form": "The guest is on a site of Ni, 0.51 Å from its centre. Empty or shared site: Ni (3.1 Å from the guest). An atom of Ni (2.2 Å from the guest) lies off the sites, 2.08 Å from an atom of Si. An atom of Ni (3.8 Å from the guest) lies off the sites, 2.15 Å from an atom of Ni."}}, "hops": [{"from": "A", "to": "B", "in which": "an atom of Ni moves 1.18 Å and an atom of Ni moves 0.95 Å", "top, eV": 0.45}, {"from": "B", "to": "C", "in which": "the guest moves 1.35 Å and an atom of Ni moves 1.32 Å", "top, eV": 1.4}, {"from": "C", "to": "D", "in which": "an atom of Ni moves 1.16 Å and the guest moves 1.15 Å", "top, eV": 1.48}, {"from": "D", "to": "C", "in which": "an atom of Ni moves 1.16 Å and the guest moves 1.15 Å", "top, eV": 1.48}, {"from": "C", "to": "B", "in which": "the guest moves 1.35 Å and an atom of Ni moves 1.32 Å", "top, eV": 1.4}, {"from": "B", "to": "A", "in which": "an atom of Ni moves 1.18 Å and an atom of Ni moves 0.95 Å", "top, eV": 0.45}]}, "notes_on_the_results": {"doubts": ["With the highest saddle the whole cell distorts (its far half by 0.11 Å), so that energy may depend much on the cell's size."]}, "run_times": ["r²SCAN relaxation of the perfect supercell, in our DFT code (96 atoms): 31 s on 16 vCPUs (AMD EPYC).", "r²SCAN single points at the full cutoff, on the fine mesh with a search for lower electronic states, and on the coarse mesh, in our DFT code, 6 runs (96 to 97 atoms): 29 to 49 s each on one H100.", "single points in PBEsol, RPBE, optB86b-vdW, in our DFT code, 2 runs (96 to 97 atoms): 16 to 25 s each on one H100.", "relaxations of a reference crystal or molecule in each functional, in our DFT code, 8 runs (1 to 12 atoms): 6 to 52 s each on 8 vCPUs (AMD EPYC).", "a search for forms and paths with the learned potential PET-OMat-S 1.0, which only proposes structures (97 atoms): 2,009 s on 8 vCPUs (AMD EPYC).", "a stretch of the search for the lowest path, which is many r²SCAN relaxations and elastic bands, in our DFT code (97 atoms): 704 s on one H100."]}